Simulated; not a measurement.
{"material": "I4/m Hf₅Te₄(110) on Fm-3m SrO(100)", "family": "metals on semiconductors and insulators", "design": {"substrate": "SrO", "film": "Hf5Te4", "fit": 1}, "method": "One abrupt interface between two stoichiometric slabs in vacuum, at 0 K, with the film strained to the substrate. Indices are on the axes of each space group's standard setting. Each crystal was relaxed beforehand in r²SCAN+rVV10 in VASP. The learned potential PET-MAD ranked its faces and endings, and with D3 chose the arrangement, and but for magnetic metals and some other magnets set the film's thinning and inner displacements and each slab's far face, which DFT holds as they are. r²SCAN+rVV10 in our DFT code (PAW, 480 eV, dipole correction) relaxed up to 6 Å on each side of the interface, and the same atoms of each slab alone, for up to three pairs of endings. The values are those of the pair with the highest work of separation less the cost of its two cuts, which is the potential's less what the bare slabs gain in DFT. Band edges are those of the unstrained bulk crystals in HSE06, plus any spin–orbit shift from r²SCAN in VASP, lined up by the atoms' potentials in each slab's middle, and followed to the interface along any field there.", "check_against_measurements": {"summary": "The barriers were compared with published measurements on 249 pairs, whatever face was measured and with a pair's two barriers related by its measured gap, and were 0.45 eV off for electrons and 0.53 for holes (root mean square), with the largest misses on wide gaps. Their differences between two substrates under one metal beat predicting none, though for electrons only narrowly without the gaps of over 5 eV, but those between two metals on one substrate didn't: they were 0.44 eV off against 0.38, though 70% of those measured at 0.2 eV or more had the right sign. The works were compared with those of 62 pairs, mostly from liquid drops on ceramics or glass and then raised by 28% (the median by which the solid metals' calculated surface energies exceed their liquids' measured surface tensions), and were 0.76 J/m² too high on average, most of all on nitrides, SiC and diamond, and their differences were worse than predicting none (1.04 against 0.54 J/m²). The dipole is unchecked. Where two metals' barriers were calculated to differ by 0.65 eV or more, the measured difference was typically a third of that, so a ranking of metals is the calculation's, and may not hold in real contacts. The 25 electron barriers that were calculated at 0.6 eV or less, with 1.5 eV or more for holes, were 0.5 eV too low on average. About a fifth of the library was added after this comparison: most of its magnets, ordered alloys and semimetals, every crystal of over 24 atoms, and those with Pr, Nd or a noble gas. Eleven electron barriers with those metals, seven of them Cr's, were then 0.77 eV off, or 0.43 without Cr on BN, which was 2.2 eV too low. Three more were stopped unfinished.", "properties": {"electron barrier": {"bar": "missed, with an error in a change of substrate of 0.63 eV, against a bar of 0.40 and 1.31 for predicting no change", "least_change_taken_as_resolved": "0.65 eV"}, "hole barrier": {"bar": "missed, with an error in a change of substrate of 0.80 eV, against a bar of 0.40 and 1.71 for predicting no change", "least_change_taken_as_resolved": "0.8 eV"}}, "failed": {"a barrier's change between two metals on one substrate": "an error of 0.44 eV, against a bar of 0.40 and 0.38 for predicting no change", "work of separation": "an error in a change of 1.04 J/m², against a bar of 0.45 and 0.54 for predicting no change"}}, "known_limit": "Against measurements of liquid metals on crystals with a gap, this method's works of separation did worse than predicting no change. They are those of ideal, clean faces, and can be many times the measured ones, above all on diamond, SiC and nitrides. Our DFT code often warns that a k-mesh, which is shifted off Γ, lacks the crystal's symmetry. For 107 bulk crystals with that warning, the HSE06 gaps were within 0.1 eV of VASP's. Its effect on the slabs is untested.", "warnings": ["Nothing tests how far the two crystals would react in time, or whether this interface could be grown. Other faces, endings or oxygen contents can give very different values."], "caution": "Some of these results are doubtful; see the notes after them.", "substrate": {"formula": "SrO", "space_group": "Fm-3m", "lattice_lengths_A": [5.149, 5.149, 5.149], "face": "(100)", "cells_in_the_ending": 1, "outer_planes_before_relaxing": "SrO, SrO at 2.6 Å", "on_the_relaxed_bare_face": "each element's outermost atom lies at a depth of 0.0 Å for Sr and 0.1 Å for O", "hse06_gap_eV": 4.77, "r2scan_rvv10_gap_without_spin_orbit_coupling_eV": 3.75, "spin_orbit_coupling_included": true, "bare_ionisation_energy_eV": 4.81, "bare_electron_affinity_eV": 0.04}, "film": {"formula": "Hf5Te4", "space_group": "I4/m", "lattice_lengths_A": [10.664, 10.664, 3.773], "face": "(110)", "cells_in_the_ending": 1, "outer_planes_before_relaxing": "HfTe, Te at 0.8 Å, Hf at 2.1 Å, Hf at 2.5 Å", "on_the_relaxed_bare_face": "each element's outermost atom lies at a depth of 0.0 Å for Te and 0.4 Å for Hf", "note": "The lattice lengths are the unstrained crystal's, and the bare levels the strained film's.", "bare_work_function_eV": 3.49}, "fit": "2 cells of Hf₅Te₄(110) on 4 of SrO(100), with [001] along [011], in 53.0 Å² and 92 atoms; the film is strained by −3.4% and −3.5% in the plane and +2.8% along its normal", "values": {"electron_barrier_eV": -0.05, "hole_barrier_eV": 4.82, "work_of_separation_J_per_m2": 0.92, "shortest_distance_across_A": 2.08, "interface_dipole_eV": 3.5}, "standard_errors": {"electron_barrier_eV": 0.09, "hole_barrier_eV": 0.09, "interface_dipole_eV": 0.09}, "definitions": {"electron_barrier_eV": "The substrate's conduction edge less the Fermi level.", "hole_barrier_eV": "The Fermi level less the substrate's valence edge.", "work_of_separation_J_per_m2": "The energy to part the interface into two relaxed slabs, with the film still strained.", "shortest_distance_across_A": "The shortest distance between an atom of the substrate and one of the film.", "interface_dipole_eV": "How far joining raises the film's levels against the substrate's, from where a common vacuum level puts them.", "standard_errors": "Rough allowances for tied endings, a field in a slab, charge in r²SCAN's bands or a semimetal's gap on the k-mesh. They aren't statistical, and leave out the method's own error."}, "search": ["the learned potential PET-MAD, with D3's dispersion, relaxed 32 placings, and has a work of separation of 1.04 J/m² for this one", "SrO ends, before relaxing and in one cell of its face, in SrO, SrO at 2.6 Å", "Hf₅Te₄ ends, before relaxing and in one cell of its face, in HfTe, Te at 0.8 Å, Hf at 2.1 Å, Hf at 2.5 Å"], "other_endings": [], "bonding": "shortest distance across 2.08 Å (Hf–O, the film's atom first); contacts within 1.17 times their covalent radii and 0.7 Å of both atoms' shortest: Hf–O 3.8 per nm² at 2.08–2.12 Å, Te–Sr 7.5 per nm² at 3.12–3.46 Å", "structure": {"cell_A": [[3.641, 0.0, 0.0], [0.0, 14.563, 0.0], [0.0, 0.0, 44.8]], "symbols": "Sr O Sr O Sr O Sr O Sr O Sr O Sr O Sr O Sr O Sr O Sr O Sr O Sr O Sr O Sr O Sr O Sr O Sr O Sr O Sr O Sr O Sr O Sr O Sr O Sr O Sr O Sr O Sr O Te Hf Te Hf Hf Hf Te Hf Te Te Hf Te Hf Hf Hf Te Hf Te Te Hf Te Hf Hf Hf Te Hf Te Te Hf Te Hf Hf Hf Te Hf Te", "substrate_atoms": 56, "positions_from_the_learned_potential_A": [[3.64, 0.0, 6.77], [1.82, 1.82, 6.84], [1.82, 1.82, 9.32], [3.64, 0.0, 9.32], [0.0, 0.0, 11.9], [1.82, 1.82, 11.9], [1.82, 1.82, 14.48], [0.0, 0.0, 14.48], [0.0, 0.0, 17.05], [1.82, 1.82, 17.05], [1.86, 1.84, 19.57], [0.02, 0.06, 19.69], [3.62, 14.42, 22.16], [2.35, 1.88, 22.9], [3.64, 3.64, 6.77], [1.82, 5.46, 6.84], [1.82, 5.46, 9.32], [3.64, 3.64, 9.32], [-0.0, 3.64, 11.9], [1.82, 5.46, 11.9], [1.82, 5.46, 14.48], [-0.0, 3.64, 14.48], [-0.0, 3.64, 17.05], [1.82, 5.46, 17.05], [1.86, 5.43, 19.59], [0.05, 3.58, 19.75], [0.15, 3.84, 22.4], [1.88, 5.49, 21.99], [3.64, 7.28, 6.77], [1.82, 9.1, 6.84], [1.82, 9.1, 9.32], [3.64, 7.28, 9.32], [-0.0, 7.28, 11.9], [1.82, 9.1, 11.9], [1.82, 9.1, 14.48], [-0.0, 7.28, 14.48], [-0.0, 7.28, 17.05], [1.82, 9.1, 17.05], [1.78, 9.12, 19.57], [3.63, 7.34, 19.68], [0.01, 7.19, 22.15], [1.41, 9.16, 22.86], [3.64, 10.92, 6.77], [1.82, 12.74, 6.84], [1.82, 12.74, 9.32], [3.64, 10.92, 9.32], [-0.0, 10.92, 11.9], [1.82, 12.74, 11.9], [1.82, 12.74, 14.48], [-0.0, 10.92, 14.48], [-0.0, 10.92, 17.05], [1.82, 12.74, 17.05], [1.79, 12.71, 19.59], [3.6, 10.86, 19.74], [3.49, 11.07, 22.39], [1.77, 12.74, 21.99], [2.8, 2.98, 38.03], [2.8, 8.14, 37.62], [0.98, 6.04, 37.29], [0.98, 3.61, 35.83], [0.98, 8.53, 35.33], [2.8, 6.17, 34.98], [2.8, 3.69, 33.58], [0.98, 1.67, 32.82], [0.98, 6.75, 32.77], [0.98, 3.04, 30.26], [0.98, 8.11, 30.21], [2.82, 6.06, 29.53], [2.76, 3.59, 28.06], [2.86, 8.52, 27.67], [1.02, 6.15, 27.31], [0.87, 3.69, 25.78], [2.63, 1.68, 24.94], [2.89, 6.78, 25.17], [0.98, 10.26, 38.03], [0.97, 0.86, 37.62], [2.8, 13.32, 37.29], [2.8, 10.89, 35.83], [2.8, 1.25, 35.33], [0.98, 13.45, 34.98], [0.98, 10.97, 33.58], [2.8, 8.95, 32.82], [2.8, 14.03, 32.77], [2.8, 10.32, 30.26], [2.8, 0.83, 30.21], [0.96, 13.35, 29.53], [1.02, 10.87, 28.06], [0.92, 1.24, 27.67], [2.76, 13.43, 27.31], [2.9, 10.97, 25.78], [1.15, 8.96, 24.93], [0.89, 14.06, 25.17]], "relaxed_positions_A": [[3.64, 0.0, 6.77], [1.82, 1.82, 6.84], [1.82, 1.82, 9.32], [3.64, 0.0, 9.32], [0.0, 0.0, 11.9], [1.82, 1.82, 11.9], [1.82, 1.82, 14.48], [0.0, 0.0, 14.48], [0.0, 0.0, 17.05], [1.82, 1.82, 17.05], [1.86, 1.85, 19.62], [0.01, 0.06, 19.65], [3.61, 14.41, 22.16], [2.35, 1.89, 22.84], [3.64, 3.64, 6.77], [1.82, 5.46, 6.84], [1.82, 5.46, 9.32], [3.64, 3.64, 9.32], [0.0, 3.64, 11.9], [1.82, 5.46, 11.9], [1.82, 5.46, 14.48], [0.0, 3.64, 14.48], [0.0, 3.64, 17.05], [1.82, 5.46, 17.05], [1.85, 5.44, 19.59], [0.05, 3.59, 19.67], [0.17, 3.85, 22.44], [1.87, 5.51, 21.95], [3.64, 7.28, 6.77], [1.82, 9.1, 6.84], [1.82, 9.1, 9.32], [3.64, 7.28, 9.32], [0.0, 7.28, 11.9], [1.82, 9.1, 11.9], [1.82, 9.1, 14.48], [0.0, 7.28, 14.48], [0.0, 7.28, 17.05], [1.82, 9.1, 17.05], [1.78, 9.13, 19.6], [3.63, 7.35, 19.63], [-0.0, 7.2, 22.15], [1.43, 9.17, 22.79], [3.64, 10.92, 6.77], [1.82, 12.74, 6.84], [1.82, 12.74, 9.32], [3.64, 10.92, 9.32], [0.0, 10.92, 11.9], [1.82, 12.74, 11.9], [1.82, 12.74, 14.48], [0.0, 10.92, 14.48], [0.0, 10.92, 17.05], [1.82, 12.74, 17.05], [1.78, 12.71, 19.59], [3.59, 10.87, 19.66], [3.46, 11.06, 22.43], [1.77, 12.75, 21.96], [2.8, 2.95, 38.07], [2.8, 8.11, 37.65], [0.98, 6.0, 37.33], [0.98, 3.57, 35.87], [0.98, 8.49, 35.37], [2.8, 6.14, 35.02], [2.8, 3.66, 33.62], [0.98, 1.63, 32.86], [0.98, 6.72, 32.81], [0.98, 3.0, 30.29], [0.98, 8.08, 30.25], [2.82, 6.03, 29.55], [2.77, 3.56, 28.1], [2.86, 8.5, 27.67], [1.02, 6.13, 27.33], [0.88, 3.66, 25.82], [2.62, 1.69, 24.9], [2.9, 6.76, 25.16], [0.98, 10.23, 38.07], [0.98, 0.83, 37.65], [2.8, 13.28, 37.33], [2.8, 10.85, 35.87], [2.8, 1.21, 35.37], [0.98, 13.42, 35.02], [0.98, 10.94, 33.62], [2.8, 8.92, 32.86], [2.8, 14.0, 32.81], [2.8, 10.28, 30.29], [2.8, 0.8, 30.25], [0.96, 13.31, 29.54], [1.02, 10.84, 28.1], [0.93, 1.22, 27.67], [2.77, 13.4, 27.32], [2.91, 10.93, 25.81], [1.17, 8.96, 24.88], [0.89, 14.05, 25.15]], "largest_force_eV_per_A": 0.016}, "notes_on_the_results": {"warnings": ["The slab of SrO carries a field, by which its levels are put 0.61 eV lower at the interface than in its middle. The values are less sure for that.", "A negative barrier's size isn't reliable, since the edges were corrected after the charge had settled, and the k-mesh misses the band's extremum. It means that there is little or no barrier, and that the other is about the gap."]}, "run_times": ["structure search with the learned potential PET-MAD and D3 (92 atoms): 87 s on 16 vCPUs (Intel Xeon).", "r²SCAN+rVV10 potentials and edges of a bulk crystal in our DFT code (2 atoms): 6 s on 16 vCPUs (Intel Xeon).", "HSE06 band edges of a bulk crystal in our DFT code (2 atoms): 6 s on 16 vCPUs (Intel Xeon).", "r²SCAN+rVV10 relaxation of a slab in our DFT code (92 atoms): 2,224 s on 16 vCPUs (AMD EPYC).", "r²SCAN+rVV10 single point of a slab in our DFT code (92 atoms): 1,583 s on 16 vCPUs (AMD EPYC).", "r²SCAN+rVV10 relaxation of a slab in our DFT code, 2 runs (36 to 56 atoms): 65 to 67 s each on 16 vCPUs (AMD EPYC, Intel Xeon).", "r²SCAN+rVV10 single point of a slab in our DFT code, 2 runs (36 to 56 atoms): 21 to 79 s each on 16 vCPUs (AMD EPYC, Intel Xeon)."]}